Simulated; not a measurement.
{"film": "amorphous In–Ga–Zn oxide (In:Ga:Zn = 2:2:1)", "defect": "an added N₂ molecule", "series": "N₂ molecules in amorphous In–Ga–Zn oxide (In:Ga:Zn = 2:2:1), from site to site", "method": "Plane-wave PAW DFT in our DFT code, at the one k-point (¼, ¼, ¼) and at the film's own fixed lattice. r²SCAN found the structures, with the middle of a smooth cutoff at 330 eV in the searches and then at 540 eV. HSE06, DD-PBE0 and HISS are single points at those structures, at 510 eV. DD-PBE0 has 1/ε∞ = 0.278 of exact exchange, by the film's calculated ε∞, and HISS is a double range-separated hybrid. An even number of electrons was relaxed without spin, and then tested for a lower magnetic state in r²SCAN, but not in the hybrids. \"HSE06, relaxed\" is no single point, but has each structure converged again in HSE06. At each charge DFT relaxed starting structures about the site. Where a first round of those gave a form of the wanted sort, with an even number of electrons, a learned potential proposed more. The lowest form of that sort was taken, which needn't be the lowest in the cell. Where hops were searched, it then settled, step by step, into any lower minimum that it reaches with its charge kept, either over less than 0.2 eV or, if that minimum is no hop away, by a way no higher than its lowest hop. The film wasn't annealed about it. Only whole, neutral N₂ was searched. The first starts lay within about 3.5 Å of the chosen O, and were followed wherever they relaxed to. No dispersion correction was added, which would lower a molecule's energy in the film. Its turning and rattling are treated as harmonic vibrations, which is crude in a wide void. A formation energy counts from the free molecule at rest. The edges are from a 2×2×2 mesh through Γ. Electrons that spread over more than a quarter of the atoms are the band's, and give no value. Atoms' charges and spins, lengths and harmonic wavenumbers are r²SCAN's, the last with all but the defect's own atoms held. A free energy adds the ideal gases, those atoms' modes and an O₂'s spin states, less the chosen O's three modes for each O of the film that those atoms include or replace, and no other change in the film's vibrations or edges. To see whether the glass itself had relaxed, each of r²SCAN's forms was undone and relaxed, which can miss a gain. A form one hop away wasn't, and may include one. It's the end of a hop that was recorded, and others may end lower. In, Ga and Zn count as bonded to O, F or N within 2.65, 2.35 and 2.5 Å, and to Cl within 0.35 more. Two anions are bonded within 2.1 Å, or 2.3 with Cl. A metal's count of O leaves out an added O₂. Its bond to O is broken or made if it passes that length by 0.15 Å on both sides. Coordinates are in Å from the middle of the defect's anions, or from the O that has most of a lone hole, as are a form's distances to the chosen site and to other forms. The film's change leaves out any atom that is added or taken out, with its bonds.", "film's_making": "The film is modelled by 8 cubic, periodic and stoichiometric cells of 168 atoms, with no surface and no hydrogen of their own. A learned potential cooled each from a melt, at 10 K/ps from 1,900 to 700 K, at no pressure. r²SCAN relaxed the cells to zero pressure, though a cube keeps a shear stress of about 1 GPa, and aged them: it put a vacancy (neutral, and +2) or a proton at each O, or a hydride beside each metal atom, relaxed, undid that and relaxed again, and kept any form that was over 0.04 eV lower with no O–O or metal–metal bond. A wider search can still find lower ones. A sputtered or ALD film isn't made so, and its structure may differ.", "known_errors": "At 30 sites of ten such defects in three compositions, r²SCAN's search was repeated with up to twice the starts and other random shakes. Of their 55 forms, 51 kept their energy within 0.05 eV. The other four differed by 0.3 to 0.5 eV (20 to 35% of r²SCAN's mean gap), two each way, so a search can miss a lower form. In cells four times as large, relaxed again in r²SCAN at the lower cutoff and with no new search, 55 formation energies moved by 0.13 eV, and 39 levels by 0.12 (root mean squares; both about 9% of that gap). Those of charged added O, of two holes and of two trapped electrons moved by up to 0.5. At the same structures, 16 r²SCAN levels differed in VASP by 0.04 eV, and 47 formation energies by 0.08 (root mean squares; 3 and 6% of that gap).", "lab_check": "No energy or level of this defect in an amorphous film was compared with a measurement, so those and their trends with composition are unchecked.", "cell": {"atoms": "In28 Ga28 Zn14 O98", "side_Å": 12.84, "film's_density_g/cm³": 5.88}, "site": "cell 3, site 99, an O that was chosen beside its cell's widest void", "cell's_gap_eV": {"r²SCAN": 1.36, "HSE06": 2.49, "DD-PBE0": 3.46, "HISS": 3.41, "HSE06, relaxed": 2.51}, "charges": [{"charge": "0", "starting_structures": "27", "it_is": "an N₂ molecule", "bonds": ["N–N at 1.097 Å"], "its_anions": [{"atom": "N", "its_metals_(and_how_many_O_each_has)": "none", "Bader_charge_e": 0.01}, {"atom": "N", "its_metals_(and_how_many_O_each_has)": "none", "Bader_charge_e": -0.09}], "from_the_chosen_site_Å": 2.61, "film's_change": {"furthest_move": "Zn by 1.42 Å", "move_over_0.5_Å": "2 Zn, 1 O and 1 In", "bonds_broken": "1 In–O and 2 Zn–O", "bonds_made": "1 In–O and 2 Zn–O"}, "its_own_atoms'_wavenumbers_cm⁻¹": [2360, 280, 243, 210, 151, 91], "formation_energy_eV": {"r²SCAN": 0.97, "HSE06": 1.24, "DD-PBE0": 1.18, "HISS": 0.96, "HSE06, relaxed": 1.24}, "to_add_for_a_free_energy_eV": {"against": "1 bar of N₂"}}], "notes": ["At charge 0, this is the form into which it settled while its hops were searched, 0.20 eV under the first search's lowest in r²SCAN.", "At charge 0, the film doesn't go back once the defect is undone, but in r²SCAN stays 0.11 eV over where it began."], "note_on_the_runs": "A run of rough relaxations has up to four, with the time of all and the steps of the longest.", "run_times": ["rough r²SCAN relaxations of a search, in our DFT code, 9 runs (168 to 170 atoms): 139 to 1,417 s each on 4 vCPUs (AMD EPYC, Intel Xeon).", "relaxations with a learned potential, and not DFT (170 atoms): 8 s on one shared H100.", "r²SCAN relaxation and single point, in our DFT code, 4 runs (168 to 170 atoms): 204 to 295 s each on 8 vCPUs (AMD EPYC, Intel Xeon).", "single points in HSE06, DD-PBE0, HISS, with the search for lower states, in our DFT code, 2 runs (170 atoms): 39 to 54 s each on one H100.", "HSE06 relaxation and single point, in our DFT code, 2 runs (170 atoms): 23 to 28 s each on one H100.", "r²SCAN force constants by finite differences, in our DFT code, 3 runs (168 to 170 atoms): 375 to 645 s each on 8 vCPUs (AMD EPYC, Intel Xeon).", "the molecule N₂ in each method, with its modes, in our DFT code (2 atoms): 272 s on 8 vCPUs (Intel Xeon).", "rough r²SCAN relaxations of a search, in our DFT code (168 atoms): 45 s on 8 vCPUs (AMD EPYC).", "single points in HSE06, DD-PBE0, HISS, with the search for lower states, in our DFT code (168 atoms): 45 s on one H200.", "HSE06 relaxation and single point, in our DFT code (168 atoms): 24 s on one H200.", "single points in r²SCAN, HSE06, DD-PBE0, HISS, with the search for lower states, in our DFT code (168 atoms): 126 s on one H200.", "single points in HSE06, with the search for lower states, in our DFT code (168 atoms): 35 s on one H200."]}